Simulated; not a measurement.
{"material": "P-3m1 CaZn₂P₂(0001) on I4₁/amd ZrSiO₄(100)", "family": "junctions of semiconductors and insulators", "design": {"substrate": "ZrSiO4", "film": "CaZn2P2", "fit": 1}, "method": "One abrupt interface between two stoichiometric slabs in vacuum, at 0 K, with the film strained to the substrate. Indices are on the axes of each space group's standard setting. Each crystal was relaxed beforehand in r²SCAN+rVV10 in VASP. The learned potential PET-MAD ranked its faces and endings, and with D3 chose the arrangement, and but for magnetic metals and some other magnets set the film's thinning and inner displacements and each slab's far face, which DFT holds as they are. r²SCAN+rVV10 in our DFT code (PAW, 480 eV, dipole correction) relaxed up to 6 Å on each side of the interface, and the same atoms of each slab alone, for up to three pairs of endings. The values are those of the pair with the highest work of separation less the cost of its two cuts, which is the potential's less what the bare slabs gain in DFT. Band edges are those of the unstrained bulk crystals in HSE06, plus any spin–orbit shift from r²SCAN in VASP, lined up by the atoms' potentials in each slab's middle, and followed to the interface along any field there.", "check_against_measurements": {"summary": "The valence offsets were compared with published measurements on 103 pairs, whatever face was measured, and the conduction offsets on 40, many of them derived from measured gaps. They were 0.91 and 0.93 eV off (root mean square). Half of the valence offsets were within 0.38 eV, but 19 missed by over 1 eV, and the worst by 3.9 eV. Sorted afterwards, those with a face that is said to be made neutral by a partly filled plane, or with a warning of a field, did no better than predicting no change, and those with a gap of over 6 eV were about 1.2 eV off. The work and the dipole are unchecked. About a fifth of the library was added after this comparison: most of its magnets, ordered alloys and semimetals, every crystal of over 24 atoms, and those with Pr, Nd or a noble gas.", "properties": {"valence offset": {"bar": "missed, with a mean error in a change of 0.92 eV, against a bar of 0.35 and 1.76 for predicting no change", "least_change_taken_as_resolved": "0.95 eV"}, "conduction offset": {"bar": "missed, with a mean error in a change of 0.70 eV, against a bar of 0.35 and 1.42 for predicting no change", "least_change_taken_as_resolved": "0.95 eV"}}}, "warnings": ["Nothing tests how far the two crystals would react in time, or whether this interface could be grown. Other faces, endings or oxygen contents can give very different values."], "substrate": {"formula": "ZrSiO4", "space_group": "I4_1/amd", "lattice_lengths_A": [6.605, 6.605, 5.99], "face": "(100)", "cells_in_the_ending": 1, "outer_planes_before_relaxing": "O₂, Zr₂Si₂O₄ at 1.2 Å, O₂ at 2.4 Å", "on_the_relaxed_bare_face": "each element's outermost atom lies at a depth of 0.0 Å for O, 1.1 Å for Si and 1.2 Å for Zr", "hse06_gap_eV": 6.49, "r2scan_rvv10_gap_without_spin_orbit_coupling_eV": 5.27, "spin_orbit_coupling_included": true, "bare_ionisation_energy_eV": 9.0, "bare_electron_affinity_eV": 2.51}, "film": {"formula": "CaZn2P2", "space_group": "P-3m1", "lattice_lengths_A": [4.004, 4.004, 6.79], "face": "(0001)", "cells_in_the_ending": 1, "outer_planes_before_relaxing": "Zn, P at 0.7 Å, Ca at 2.5 Å", "on_the_relaxed_bare_face": "each element's outermost atom lies at a depth of 0.0 Å for Zn, 0.4 Å for P and 2.3 Å for Ca", "note": "The lattice lengths are the unstrained crystal's, and the bare levels the strained film's.", "hse06_gap_eV": 1.5, "r2scan_rvv10_gap_without_spin_orbit_coupling_eV": 1.08, "spin_orbit_coupling_included": true, "bare_ionisation_energy_eV": 4.69, "bare_electron_affinity_eV": 3.2}, "fit": "6 cells of CaZn₂P₂(0001) on 2 of ZrSiO₄(100), with [1-100] along [010], in 79.1 Å² and 264 atoms; the film is strained by −0.3% and −4.8% in the plane and +1.6% along its normal", "values": {"valence_offset_eV": 4.41, "conduction_offset_eV": -0.58, "work_of_separation_J_per_m2": 0.61, "shortest_distance_across_A": 2.04, "interface_dipole_eV": 0.1, "alignment": "straddling (type I), with the lower conduction edge in CaZn₂P₂ and the higher valence edge in CaZn₂P₂"}, "standard_errors": {}, "definitions": {"valence_offset_eV": "The film's valence edge less the substrate's.", "conduction_offset_eV": "The film's conduction edge less the substrate's.", "work_of_separation_J_per_m2": "The energy to part the interface into two relaxed slabs, with the film still strained.", "shortest_distance_across_A": "The shortest distance between an atom of the substrate and one of the film.", "interface_dipole_eV": "How far joining raises the film's levels against the substrate's, from where a common vacuum level puts them."}, "search": ["the learned potential PET-MAD, with D3's dispersion, relaxed 32 placings, and has a work of separation of 0.80 J/m² for this one", "ZrSiO₄ ends, before relaxing and in one cell of its face, in O₂, Zr₂Si₂O₄ at 1.2 Å, O₂ at 2.4 Å", "CaZn₂P₂ ends, before relaxing and in one cell of its face, in Zn, P at 0.7 Å, Ca at 2.5 Å"], "other_endings": [], "bonding": "shortest distance across 2.04 Å (Zn–O, the film's atom first); contacts within 1.17 times their covalent radii and 0.7 Å of both atoms' shortest: Zn–O 2.5 per nm² at 2.04 Å, Zn–Zr 2.5 per nm² at 3.45 Å", "structure": {"cell_A": [[0.0, 6.605, 0.0], [-11.979, 0.0, 0.0], [0.0, 0.0, 60.48]], "symbols": "O O Zr Zr Si Si O O O O O O O O Zr Zr Si Si O O O O O O O O Zr Zr Si Si O O O O O O O O Zr Zr Si Si O O O O O O O O Zr Zr Si Si O O O O O O O O Zr Zr Si Si O O O O O O O O Zr Zr Si Si O O O O O O O O Zr Zr Si Si O O O O O O O O Zr Zr Si Si O O O O O O O O Zr Zr Si Si O O O O O O O O Zr Zr Si Si O O O O O O O O Zr Zr Si Si O O O O O O Zn P Ca P Zn Zn P Ca P Zn Zn P Ca P Zn Zn P Ca P Zn Zn P Ca P Zn Zn P Ca P Zn Zn P Ca P Zn Zn P Ca P Zn Zn P Ca P Zn Zn P Ca P Zn Zn P Ca P Zn Zn P Ca P Zn Zn P Ca P Zn Zn P Ca P Zn Zn P Ca P Zn Zn P Ca P Zn Zn P Ca P Zn Zn P Ca P Zn Zn P Ca P Zn Zn P Ca P Zn Zn P Ca P Zn Zn P Ca P Zn Zn P Ca P Zn Zn P Ca P Zn", "substrate_atoms": 144, "positions_from_the_learned_potential_A": [[-1.24, 3.3, 7.1], [-0.26, 6.6, 7.1], [-4.56, 6.6, 8.32], [-2.92, 3.3, 8.32], [-6.02, 3.3, 8.16], [-1.47, 6.6, 8.16], [-4.88, 2.11, 8.14], [-2.6, 1.19, 8.14], [-4.88, 4.49, 8.14], [-2.6, 5.41, 8.14], [-0.49, 6.6, 9.51], [-1.01, 3.3, 9.51], [-4.09, 6.6, 10.36], [-3.4, 3.3, 10.36], [-1.48, 3.3, 11.57], [-6.01, 6.61, 11.57], [-3.0, 6.6, 11.57], [-4.48, 3.3, 11.57], [-1.93, 5.38, 11.58], [-5.55, 4.52, 11.58], [-1.93, 1.22, 11.58], [-5.55, 2.08, 11.58], [-3.42, 3.3, 12.79], [-4.07, 0.0, 12.79], [-1.07, 3.3, 13.66], [-0.42, 0.0, 13.66], [-4.49, 0.0, 14.88], [-2.99, 3.3, 14.88], [-5.99, 3.3, 14.88], [-1.5, 0.0, 14.88], [-4.92, 2.08, 14.88], [-2.57, 1.22, 14.88], [-4.92, 4.52, 14.88], [-2.57, 5.39, 14.88], [-0.42, 0.0, 16.09], [-1.07, 3.3, 16.09], [-4.07, 0.0, 16.96], [-3.42, 3.3, 16.96], [-1.5, 3.3, 18.18], [-5.99, 0.0, 18.18], [-2.99, 0.0, 18.18], [-4.49, 3.3, 18.18], [-1.92, 5.39, 18.18], [-5.57, 4.52, 18.18], [-1.92, 1.22, 18.18], [-5.57, 2.08, 18.18], [-3.42, 3.3, 19.4], [-4.07, 0.0, 19.4], [-1.07, 3.3, 20.26], [-0.42, 0.0, 20.26], [-4.49, 0.0, 21.44], [-3.0, 3.3, 21.44], [-5.99, 3.31, 21.47], [-1.49, 0.0, 21.47], [-4.93, 2.08, 21.49], [-2.56, 1.22, 21.49], [-4.93, 4.52, 21.49], [-2.56, 5.39, 21.49], [-0.41, 0.01, 22.7], [-1.07, 3.29, 22.71], [-4.06, 0.01, 23.54], [-3.43, 3.32, 23.54], [-1.54, 3.32, 24.73], [-5.95, 0.02, 24.73], [-3.0, 0.02, 24.78], [-4.49, 3.32, 24.78], [-1.9, 5.41, 24.76], [-5.6, 4.51, 24.82], [-1.89, 1.21, 24.82], [-5.58, 2.11, 24.75], [-3.41, 3.33, 25.98], [-4.07, 0.03, 25.98], [-7.23, 3.3, 7.1], [-6.25, 6.6, 7.1], [-10.55, 6.6, 8.32], [-8.91, 3.3, 8.32], [-0.03, 3.3, 8.16], [-7.46, 6.6, 8.16], [-10.87, 2.11, 8.14], [-8.59, 1.19, 8.14], [-10.87, 4.49, 8.14], [-8.59, 5.41, 8.14], [-6.48, 6.6, 9.51], [-7.0, 3.3, 9.51], [-10.08, 6.6, 10.36], [-9.39, 3.3, 10.36], [-7.47, 3.3, 11.57], [-0.02, 6.61, 11.57], [-8.99, 6.6, 11.57], [-10.47, 3.3, 11.57], [-7.92, 5.38, 11.58], [-11.54, 4.52, 11.58], [-7.92, 1.22, 11.58], [-11.54, 2.08, 11.58], [-9.41, 3.3, 12.79], [-10.06, 0.0, 12.79], [-7.06, 3.3, 13.66], [-6.41, 0.0, 13.66], [-10.48, 0.0, 14.88], [-8.98, 3.3, 14.88], [0.0, 3.3, 14.88], [-7.49, 0.0, 14.88], [-10.91, 2.08, 14.88], [-8.56, 1.22, 14.88], [-10.91, 4.52, 14.88], [-8.56, 5.39, 14.88], [-6.41, 0.0, 16.09], [-7.06, 3.3, 16.09], [-10.06, 0.0, 16.96], [-9.41, 3.3, 16.96], [-7.49, 3.3, 18.18], [0.0, 0.0, 18.18], [-8.98, 0.0, 18.18], [-10.48, 3.3, 18.18], [-7.91, 5.39, 18.18], [-11.56, 4.52, 18.18], [-7.91, 1.22, 18.18], [-11.56, 2.08, 18.18], [-9.41, 3.3, 19.4], [-10.06, 0.0, 19.4], [-7.06, 3.3, 20.26], [-6.41, 0.0, 20.26], [-10.47, 0.0, 21.45], [-9.0, 3.3, 21.45], [-0.0, 3.3, 21.47], [-7.48, 6.6, 21.48], [-10.91, 2.08, 21.48], [-8.55, 1.22, 21.49], [-10.92, 4.52, 21.49], [-8.55, 5.39, 21.48], [-6.42, 6.59, 22.71], [-7.08, 3.32, 22.69], [-10.03, 6.59, 23.56], [-9.44, 3.29, 23.56], [-7.5, 3.29, 24.71], [-11.96, 6.59, 24.71], [-9.0, 6.59, 24.84], [-10.46, 3.29, 24.85], [-7.88, 5.4, 24.9], [-11.57, 4.49, 24.84], [-7.89, 1.19, 24.84], [-11.58, 2.1, 24.9], [-9.28, 3.29, 25.95], [-10.19, 6.6, 25.95], [-10.72, 2.1, 53.38], [-8.72, 3.16, 52.99], [-8.72, 0.96, 51.05], [-10.72, 2.05, 49.25], [-8.72, 3.11, 48.52], [-10.72, 2.07, 46.73], [-8.72, 3.14, 45.99], [-8.72, 0.94, 44.18], [-10.72, 2.04, 42.36], [-8.72, 3.11, 41.63], [-10.72, 2.07, 39.83], [-8.72, 3.14, 39.1], [-8.72, 0.94, 37.28], [-10.72, 2.04, 35.47], [-8.72, 3.11, 34.73], [-10.72, 2.07, 32.94], [-8.73, 3.13, 32.24], [-8.73, 0.95, 30.38], [-10.73, 2.0, 28.73], [-8.81, 3.1, 27.91], [-2.73, 2.1, 53.38], [-0.74, 3.16, 52.99], [-0.74, 0.96, 51.05], [-2.73, 2.05, 49.25], [-0.74, 3.11, 48.52], [-2.73, 2.07, 46.73], [-0.74, 3.14, 45.99], [-0.74, 0.94, 44.18], [-2.73, 2.04, 42.36], [-0.74, 3.11, 41.63], [-2.73, 2.07, 39.83], [-0.74, 3.14, 39.1], [-0.74, 0.94, 37.28], [-2.73, 2.04, 35.47], [-0.74, 3.11, 34.73], [-2.73, 2.07, 32.94], [-0.74, 3.13, 32.21], [-0.72, 0.84, 30.37], [-2.66, 1.95, 28.73], [-0.71, 3.08, 28.16], [-0.74, 5.4, 53.38], [-10.72, 6.47, 52.99], [-10.72, 4.27, 51.05], [-0.74, 5.35, 49.25], [-10.72, 6.41, 48.52], [-0.74, 5.37, 46.73], [-10.72, 6.45, 45.99], [-10.72, 4.24, 44.18], [-0.74, 5.34, 42.36], [-10.72, 6.41, 41.63], [-0.74, 5.37, 39.83], [-10.72, 6.45, 39.1], [-10.72, 4.24, 37.28], [-0.74, 5.34, 35.47], [-10.72, 6.41, 34.73], [-0.74, 5.37, 32.94], [-10.71, 6.44, 32.24], [-10.72, 4.25, 30.38], [-0.81, 5.36, 28.12], [-10.64, 6.4, 27.91], [-6.73, 2.1, 53.38], [-4.73, 3.16, 52.99], [-4.73, 0.96, 51.05], [-6.72, 2.05, 49.25], [-4.73, 3.11, 48.52], [-6.72, 2.07, 46.73], [-4.73, 3.14, 45.99], [-4.73, 0.94, 44.18], [-6.72, 2.04, 42.36], [-4.73, 3.11, 41.63], [-6.72, 2.07, 39.83], [-4.73, 3.14, 39.1], [-4.73, 0.94, 37.28], [-6.72, 2.04, 35.47], [-4.73, 3.11, 34.73], [-6.72, 2.07, 32.94], [-4.73, 3.13, 32.23], [-4.72, 0.95, 30.35], [-6.66, 2.06, 28.11], [-4.49, 3.11, 27.86], [-4.73, 5.4, 53.38], [-2.73, 6.47, 52.99], [-2.73, 4.27, 51.05], [-4.73, 5.35, 49.25], [-2.73, 6.41, 48.52], [-4.73, 5.37, 46.73], [-2.73, 6.45, 45.99], [-2.73, 4.24, 44.18], [-4.73, 5.34, 42.36], [-2.73, 6.41, 41.63], [-4.73, 5.37, 39.83], [-2.73, 6.45, 39.1], [-2.73, 4.24, 37.28], [-4.73, 5.34, 35.47], [-2.73, 6.41, 34.73], [-4.73, 5.37, 32.94], [-2.74, 6.44, 32.23], [-2.74, 4.25, 30.35], [-4.81, 5.26, 28.74], [-2.98, 6.41, 27.86], [-8.72, 5.4, 53.38], [-6.73, 6.47, 52.99], [-6.72, 4.27, 51.05], [-8.72, 5.35, 49.25], [-6.72, 6.41, 48.52], [-8.72, 5.37, 46.73], [-6.73, 6.45, 45.99], [-6.72, 4.24, 44.18], [-8.72, 5.34, 42.36], [-6.72, 6.41, 41.63], [-8.72, 5.37, 39.83], [-6.73, 6.45, 39.1], [-6.72, 4.24, 37.28], [-8.72, 5.34, 35.47], [-6.72, 6.41, 34.73], [-8.72, 5.37, 32.94], [-6.72, 6.44, 32.21], [-6.75, 4.14, 30.37], [-8.72, 5.3, 28.73], [-6.76, 6.38, 28.16]], "relaxed_positions_A": [[-1.24, 3.3, 7.1], [-0.26, 6.6, 7.1], [-4.56, 6.6, 8.32], [-2.92, 3.3, 8.32], [-6.02, 3.3, 8.16], [-1.47, 6.6, 8.16], [-4.88, 2.11, 8.14], [-2.6, 1.19, 8.14], [-4.88, 4.49, 8.14], [-2.6, 5.41, 8.14], [-0.49, 6.6, 9.51], [-1.01, 3.3, 9.51], [-4.09, 6.6, 10.36], [-3.4, 3.3, 10.36], [-1.48, 3.3, 11.57], [-6.01, 6.61, 11.57], [-3.0, 6.6, 11.57], [-4.48, 3.3, 11.57], [-1.93, 5.38, 11.58], [-5.55, 4.52, 11.58], [-1.93, 1.22, 11.58], [-5.55, 2.08, 11.58], [-3.42, 3.3, 12.79], [-4.07, 0.0, 12.79], [-1.07, 3.3, 13.66], [-0.42, 0.0, 13.66], [-4.49, 0.0, 14.88], [-2.99, 3.3, 14.88], [-5.99, 3.3, 14.88], [-1.5, 0.0, 14.88], [-4.92, 2.08, 14.88], [-2.57, 1.22, 14.88], [-4.92, 4.52, 14.88], [-2.57, 5.39, 14.88], [-0.42, 0.0, 16.09], [-1.07, 3.3, 16.09], [-4.07, 0.0, 16.96], [-3.42, 3.3, 16.96], [-1.5, 3.3, 18.18], [-5.99, 0.0, 18.18], [-2.99, 0.0, 18.18], [-4.49, 3.3, 18.18], [-1.92, 5.39, 18.18], [-5.57, 4.52, 18.18], [-1.92, 1.22, 18.18], [-5.57, 2.08, 18.18], [-3.42, 3.3, 19.4], [-4.07, 0.0, 19.4], [-1.07, 3.3, 20.26], [-0.42, 0.0, 20.26], [-4.49, 0.0, 21.47], [-3.0, 3.31, 21.47], [-6.0, 3.31, 21.48], [-1.49, 0.0, 21.48], [-4.93, 2.09, 21.48], [-2.56, 1.22, 21.48], [-4.92, 4.52, 21.48], [-2.56, 5.39, 21.48], [-0.4, 0.02, 22.7], [-1.08, 3.29, 22.71], [-4.05, 0.03, 23.53], [-3.43, 3.33, 23.53], [-1.54, 3.34, 24.77], [-5.94, 0.04, 24.77], [-3.0, 0.03, 24.78], [-4.48, 3.33, 24.78], [-1.91, 5.42, 24.71], [-5.6, 4.52, 24.84], [-1.88, 1.22, 24.84], [-5.57, 2.12, 24.7], [-3.39, 3.34, 25.96], [-4.1, 0.04, 25.96], [-7.23, 3.3, 7.1], [-6.25, 6.6, 7.1], [-10.55, 6.6, 8.32], [-8.91, 3.3, 8.32], [-0.03, 3.3, 8.16], [-7.46, 6.6, 8.16], [-10.87, 2.11, 8.14], [-8.59, 1.19, 8.14], [-10.87, 4.49, 8.14], [-8.59, 5.41, 8.14], [-6.48, 6.6, 9.51], [-7.0, 3.3, 9.51], [-10.08, 6.6, 10.36], [-9.39, 3.3, 10.36], [-7.47, 3.3, 11.57], [-0.02, 6.61, 11.57], [-8.99, 6.6, 11.57], [-10.47, 3.3, 11.57], [-7.92, 5.38, 11.58], [-11.54, 4.52, 11.58], [-7.92, 1.22, 11.58], [-11.54, 2.08, 11.58], [-9.41, 3.3, 12.79], [-10.06, 0.0, 12.79], [-7.06, 3.3, 13.66], [-6.41, 0.0, 13.66], [-10.48, 0.0, 14.88], [-8.98, 3.3, 14.88], [0.0, 3.3, 14.88], [-7.49, 0.0, 14.88], [-10.91, 2.08, 14.88], [-8.56, 1.22, 14.88], [-10.91, 4.52, 14.88], [-8.56, 5.39, 14.88], [-6.41, 0.0, 16.09], [-7.06, 3.3, 16.09], [-10.06, 0.0, 16.96], [-9.41, 3.3, 16.96], [-7.49, 3.3, 18.18], [0.0, 0.0, 18.18], [-8.98, 0.0, 18.18], [-10.48, 3.3, 18.18], [-7.91, 5.39, 18.18], [-11.56, 4.52, 18.18], [-7.91, 1.22, 18.18], [-11.56, 2.08, 18.18], [-9.41, 3.3, 19.4], [-10.06, 0.0, 19.4], [-7.06, 3.3, 20.26], [-6.41, 0.0, 20.26], [-10.47, 0.0, 21.48], [-9.0, 3.3, 21.48], [-0.01, 3.3, 21.49], [-7.48, 6.6, 21.49], [-10.91, 2.08, 21.48], [-8.55, 1.22, 21.48], [-10.92, 4.52, 21.48], [-8.56, 5.39, 21.48], [-6.4, 6.59, 22.71], [-7.09, 3.33, 22.7], [-10.02, 6.59, 23.56], [-9.44, 3.29, 23.56], [-7.5, 3.29, 24.76], [-11.96, 6.59, 24.76], [-9.0, 6.6, 24.84], [-10.47, 3.3, 24.84], [-7.87, 5.42, 24.91], [-11.57, 4.5, 24.78], [-7.89, 1.2, 24.78], [-11.59, 2.11, 24.91], [-9.29, 3.32, 25.95], [-10.17, 6.62, 25.95], [-10.73, 2.08, 53.41], [-8.73, 3.14, 53.01], [-8.73, 0.94, 51.08], [-10.73, 2.02, 49.28], [-8.73, 3.09, 48.55], [-10.73, 2.05, 46.76], [-8.73, 3.12, 46.02], [-8.73, 0.92, 44.21], [-10.73, 2.02, 42.39], [-8.73, 3.09, 41.65], [-10.73, 2.05, 39.86], [-8.73, 3.12, 39.12], [-8.73, 0.92, 37.31], [-10.73, 2.02, 35.49], [-8.73, 3.09, 34.76], [-10.73, 2.05, 32.96], [-8.73, 3.11, 32.24], [-8.77, 0.91, 30.43], [-10.74, 2.0, 28.7], [-8.82, 3.09, 27.92], [-2.74, 2.08, 53.41], [-0.74, 3.14, 53.01], [-0.74, 0.94, 51.08], [-2.74, 2.02, 49.28], [-0.74, 3.09, 48.55], [-2.74, 2.05, 46.76], [-0.74, 3.12, 46.02], [-0.74, 0.92, 44.21], [-2.74, 2.02, 42.39], [-0.74, 3.09, 41.65], [-2.74, 2.05, 39.86], [-0.74, 3.12, 39.12], [-0.74, 0.92, 37.31], [-2.74, 2.02, 35.49], [-0.74, 3.09, 34.76], [-2.74, 2.05, 32.96], [-0.74, 3.12, 32.22], [-0.73, 0.87, 30.42], [-2.67, 1.95, 28.71], [-0.72, 3.07, 28.11], [-0.74, 5.38, 53.41], [-10.73, 6.45, 53.01], [-10.73, 4.25, 51.08], [-0.74, 5.33, 49.28], [-10.73, 6.39, 48.55], [-0.74, 5.35, 46.76], [-10.73, 6.43, 46.02], [-10.73, 4.22, 44.21], [-0.74, 5.32, 42.39], [-10.73, 6.39, 41.65], [-0.74, 5.35, 39.86], [-10.73, 6.43, 39.12], [-10.73, 4.22, 37.31], [-0.74, 5.32, 35.49], [-10.73, 6.39, 34.76], [-0.74, 5.35, 32.96], [-10.73, 6.42, 32.24], [-10.69, 4.21, 30.43], [-0.81, 5.35, 27.86], [-10.64, 6.39, 27.92], [-6.73, 2.08, 53.41], [-4.74, 3.14, 53.01], [-4.74, 0.94, 51.08], [-6.73, 2.02, 49.28], [-4.74, 3.09, 48.55], [-6.73, 2.05, 46.76], [-4.74, 3.12, 46.02], [-4.74, 0.92, 44.21], [-6.73, 2.02, 42.39], [-4.74, 3.09, 41.65], [-6.73, 2.05, 39.86], [-4.74, 3.12, 39.12], [-4.74, 0.92, 37.31], [-6.73, 2.02, 35.49], [-4.74, 3.09, 34.76], [-6.73, 2.05, 32.96], [-4.74, 3.11, 32.23], [-4.7, 0.9, 30.42], [-6.66, 2.05, 27.86], [-4.52, 3.09, 27.88], [-4.74, 5.38, 53.41], [-2.74, 6.45, 53.01], [-2.74, 4.25, 51.08], [-4.74, 5.33, 49.28], [-2.74, 6.39, 48.55], [-4.74, 5.35, 46.76], [-2.74, 6.43, 46.02], [-2.74, 4.22, 44.21], [-4.74, 5.32, 42.39], [-2.74, 6.39, 41.65], [-4.74, 5.35, 39.86], [-2.74, 6.43, 39.12], [-2.74, 4.22, 37.31], [-4.74, 5.32, 35.49], [-2.74, 6.39, 34.76], [-4.74, 5.35, 32.96], [-2.73, 6.42, 32.23], [-2.78, 4.21, 30.42], [-4.81, 5.26, 28.71], [-2.96, 6.39, 27.88], [-8.73, 5.38, 53.41], [-6.73, 6.45, 53.01], [-6.73, 4.25, 51.08], [-8.73, 5.33, 49.28], [-6.73, 6.39, 48.55], [-8.73, 5.35, 46.76], [-6.73, 6.43, 46.02], [-6.73, 4.22, 44.21], [-8.73, 5.32, 42.39], [-6.73, 6.39, 41.65], [-8.73, 5.35, 39.86], [-6.73, 6.43, 39.12], [-6.73, 4.22, 37.31], [-8.73, 5.32, 35.49], [-6.73, 6.39, 34.76], [-8.73, 5.35, 32.96], [-6.73, 6.42, 32.22], [-6.75, 4.17, 30.42], [-8.71, 5.3, 28.7], [-6.76, 6.37, 28.11]], "largest_force_eV_per_A": 0.023}, "run_times": ["structure search with the learned potential PET-MAD and D3 (264 atoms): 915 s on 16 vCPUs (AMD EPYC).", "r²SCAN+rVV10 potentials and edges of a bulk crystal in our DFT code, 2 runs (5 to 12 atoms): 5 to 6 s each on 16 vCPUs (AMD EPYC).", "HSE06 band edges of a bulk crystal in our DFT code, 2 runs (5 to 12 atoms): 8 to 9 s each on 16 vCPUs (AMD EPYC).", "r²SCAN+rVV10 relaxation of a slab in our DFT code, 3 runs (120 to 264 atoms): 148 to 2,570 s each on 16 vCPUs (Intel Xeon).", "r²SCAN+rVV10 single point of a slab in our DFT code, 3 runs (120 to 264 atoms): 57 to 388 s each on 16 vCPUs (Intel Xeon)."]}